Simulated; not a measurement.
{"formula": "Gd6UO12", "space_group": "R-3", "property": "magnetic ground state among collinear orders", "method": {"name": "r²SCAN", "program": "dft", "known_error": "On compounds whose moments are Gd's in our tests, it told rightly whether a magnet has a net moment or is an antiferromagnet in 74 of 88, and gave a net moment to 14 of the 68 antiferromagnets. Its competing phases and elements may have used any of our builds. Put on one zero, their energies agreed within 0.13 meV per atom in nine of ten, but about one magnetic run in fifty ended in another state."}, "notes": ["The moments are spins alone, and a site's is that within a sphere whose radius is about 0.4 of its atom's shortest bond.", "The values with spin–orbit coupling rest on a further run, with no atom moved and the spins started along c. All the others leave it out.", "The gap in r²SCAN is typically 20 to 30% too narrow, by our tests.", "With spin–orbit coupling a gap in r²SCAN is usually too narrow, so it needn't be nearer the real one than the gap without."], "caution": "Some of these results are doubtful; see the notes after them.", "structure": {"cell": {"a": 10.075, "c": 9.522}, "sites": [["Gd", "18f", 0.0399, 0.2524, 0.6427], ["U", "3a", 0, 0, 0], ["O", "18f", 0.0321, 0.2217, 0.3991], ["O", "18f", 0.0378, 0.1947, 0.8889]], "relaxed_in": "r²SCAN", "starting_structure": "a guess, made by putting other elements into another crystal's structure, and relaxing or resizing it with learned potentials"}, "values": {"magnetic_order": "antiferromagnetic", "kind_of_order_is_decided_in_this_method": true, "net_moment_μB_per_formula_unit": 0.0, "site_moments_μB": {"Gd": [6.84, -6.84]}, "with_spin_orbit": {"sizes_of_spin_moments_μB": {"Gd": 6.81}}, "without_it_on_the_same_k_points": {"sizes_of_spin_moments_μB": {"Gd": 6.84}}, "list_of_orders": [{"order": "the ground state's order (spins opposed in all of the Gd–Gd pairs at 3.60 Å, all at 3.65 Å and none at 3.68 Å)", "energy_meV_per_magnetic_atom": -4.4}, {"order": "spins opposed in none of the Gd–Gd pairs at 3.60 Å, all at 3.65 Å and all at 3.68 Å", "energy_meV_per_magnetic_atom": -3.9}, {"order": "spins opposed in 2/3 of the Gd–Gd pairs at 3.60 Å, 1/3 at 3.65 Å and 2/3 at 3.68 Å", "energy_meV_per_magnetic_atom": -3.9}, {"order": "spins opposed in 2/3 of the Gd–Gd pairs at 3.60 Å, all at 3.65 Å and 1/3 at 3.68 Å", "energy_meV_per_magnetic_atom": -3.7}, {"order": "parallel spins", "energy_meV_per_magnetic_atom": 0}]}, "ground_state": {"method": "r²SCAN", "program": "dft", "energy_above_hull_meV_per_atom": 0}, "notes_on_the_results": {"notes": ["By their coarse meshes of k-points, the list's energies can be several meV off.", "Spins are opposed in all of the Gd–Gd pairs at 3.60 Å and in all at 3.65 Å.", "This is the lowest state found from 13 collinear starts. The list's distances and energies, per Gd, are from rougher runs with fewer k-points, on the structure relaxed from parallel spins. With the full k-points, and relaxed only where that promised a gain, this state lies 4.4 meV per Gd below parallel spins. Relaxing this order promised next to no gain, so its structure is the one to which the parallel start relaxed. The list leaves out further states, from −3.6 up."]}}